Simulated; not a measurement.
{"subject": "Diffusion of O along the (20-21)[1-210] symmetric tilt boundary of Ru (hcp)", "series": ["Solutes and the host's own atoms diffusing along the (20-21)[1-210] symmetric tilt boundary of Ru (hcp), in which the moving element changes", "Diffusion of O along grain boundaries of Ru (hcp), in which the boundary changes", "Diffusion of O along the (20-21)[1-210] symmetric tilt boundary of metals, in which the host changes"], "method": "Plane-wave PAW r²SCAN, at a cutoff of 540 eV, with no spin–orbit coupling, zero-point energy, tunnelling or entropy. The periodic cell has 132 sites and one defect, 8.1 Å from its images. Its size is fixed, as are the atoms at its second boundary, 12.5 Å away. The perfect crystal's cell has 96 sites, and meshes that are about as dense. A learned potential proposed the defect's forms and the hops between them, some of several atoms at once, within about 4.5 Å of the boundary. An optimiser of ours then relaxed on r²SCAN's forces the forms that might be lowest, and the forms and saddles of the lowest routes, aiming at 0.03 eV/Å, on 5 k-points and with a Gaussian smearing of 0.25 eV. Those runs had no spin. Hops in which atoms pass from site to site in a ring round the cell were left out. Each relaxed hop was traced from end to end, in steps that move no atom by more than about 1 Å, so a short one may have no points but its ends and its top. No frequencies were calculated. Each energy is a single point on 33 k-points, with a search for lower electronic states, extrapolated from a smearing of 0.15 eV. There the program solves a few k-points and interpolates to the rest, and the search's trials take a coarser mesh. The other methods are such single points on r²SCAN's deciding structures, on 33 k-points, scaled to their own volume of Ru: PBEsol (510 eV, lengths × 0.9954) and RPBE (510 eV, lengths × 1.0116). Lengths, charges and moments are r²SCAN's. A route is a chain of hops that carries O on without end, at least partly along the named direction, and its migration barrier is its highest point over that defect's lowest form. Each activation energy counts from the lowest state in its own cell, so where the boundary binds the mover it can have a higher one than the crystal and still carry more. An activation energy adds the cost of forming that defect from the lowest state of O in the same cell, with the host's atoms taken from or given to the perfect crystal. O was made to travel only as an interstitial.", "known_errors": "In random cases without a gap, a second search, twice as hard and on another potential, changed the easiest direction's value by 0.03 eV on average (2% of the mean value), and by over 0.1 eV in 4 of 32, and the other direction's by 0.02 eV on average (1% of the mean value), and by over 0.1 eV in 3 of 32. In tests, mostly of metals' grain boundaries, a new search in a cell of about twice the area changed the easiest direction's value by 0.15 eV on average (8% of the mean value), and by over 0.1 eV in 7 of 12, and the other direction's by 0.13 eV on average (6% of the mean value), and by over 0.1 eV in 3 of 11. One ordered boundary or interface at 0 K isn't a real one, which is more disordered and has many routes.", "lab_check": "This sort missed its lab check, of activation energies in metals. Differences between guests in one metal were off by 0.41 eV, or 148% of their measured size. Differences between metals' self-diffusion were off by 0.50 eV, or 54% of their measured size. Most guests' measurements are of the triple product, which includes segregation, and were compared with the route's top over the guest in the perfect crystal. The median of three of our higher-energy boundaries stood for a polycrystal. Each was taken in its easiest direction, though a real polycrystal needs the harder ones too.", "clean_boundary": {"method": "r²SCAN", "crystal": "hcp", "disorientation_deg": 30.73, "energy_J_m2": 1.03, "excess_volume_A": 0.12, "work_of_separation_J_m2": 5.5, "roomiest_hole_radius_A": 2.03, "roomiest_hole_radius_in_the_bulk_A": 1.89, "repeat_in_coincidence_cells": 1, "found_by": "A search of 1,447 trials on interatomic potentials, ranked by the learned PET-MAD, varied the grains' slide, the boundary's number of atoms and its repeat, at the crystal's composition. r²SCAN relaxed the lowest candidates, and this is the lowest of those that ended soundly, or the simplest that ties with it."}, "in_the_perfect_crystal": [{"defect": "O on a site", "searched": {"PET-MAD": {"starts": 5, "forms": 1}, "r²SCAN": {"forms": 1}}, "forms": [{"form": "A", "O": {"neighbours_A": {"Ru": [1.97, 1.97, 1.97]}, "next_atom_beyond_those_A": 2.92, "Voronoi_volume_A3": 13.0, "from_the_nearest_Ru_site_A": 1.0, "Bader_charge_e": -0.89}, "over_the_lowest_form_eV": {"r²SCAN": 0.0}}], "lowest_form_over_the_lowest_state_of_O_here_eV": {"r²SCAN": 0.29, "PBEsol": 0.32, "RPBE": 0.17}}, {"defect": "O as an interstitial", "searched": {"PET-MAD": {"starts": 23, "forms": 2, "paths": 17}, "r²SCAN": {"forms": 2, "paths": 1, "further_tops_looked_at": 1}}, "forms": [{"form": "A", "O": {"neighbours_A": {"Ru": [1.87, 1.9, 1.91, 1.91]}, "next_atom_beyond_those_A": 2.8, "Voronoi_volume_A3": 9.8, "Bader_charge_e": -0.98}, "over_the_lowest_form_eV": {"r²SCAN": 0.0}}, {"form": "B", "O": {"neighbours_A": {"Ru": [1.97, 1.97, 1.97, 2.15, 2.15, 2.15]}, "next_atom_beyond_those_A": 3.27, "Voronoi_volume_A3": 8.8, "Bader_charge_e": -1.05}, "over_the_lowest_form_eV": {"r²SCAN": 0.46}}], "lowest_form_over_the_lowest_state_of_O_here_eV": {"r²SCAN": 0.0, "PBEsol": 0.0, "RPBE": 0.0}, "main_hops": [{"hop": 1, "between_forms": ["B", "B"], "atoms_that_move_A": [["O", 2.13]], "O_at_the_top": {"neighbours_A": {"Ru": [1.84, 1.84, 1.84]}, "next_atom_beyond_those_A": 2.68, "Voronoi_volume_A3": 9.6, "Bader_charge_e": -0.95}, "top_over_its_two_ends_eV": {"r²SCAN": [0.67, 0.67]}, "top_over_the_lowest_form_eV": {"r²SCAN": 1.13}}], "lowest_route_in_any_direction": {"hops_in_a_repeat": 2, "repeat_A": 4.26, "highest_hop": 1, "migration_barrier_eV": {"r²SCAN": 1.13, "PBEsol": 1.04, "RPBE": 0.99}}}], "at_the_boundary": [{"defect": "O on a site", "searched": {"PET-MAD": {"starts": 25, "forms": 9}, "r²SCAN": {"forms": 1}}, "forms": [{"form": "A", "O": {"height_A": 0.8, "neighbours_A": {"Ru": [1.99, 2.0, 2.02]}, "next_atom_beyond_those_A": 2.91, "Voronoi_volume_A3": 13.3, "from_the_nearest_Ru_site_A": 0.95, "Bader_charge_e": -0.93}, "over_the_lowest_form_eV": {"r²SCAN": 0.0}}], "lowest_form_over_the_lowest_state_of_O_here_eV": {"r²SCAN": 0.19, "PBEsol": 0.27, "RPBE": 0.06}}, {"defect": "O as an interstitial", "searched": {"PET-MAD": {"starts": 76, "forms": 29, "paths": 414}, "r²SCAN": {"forms": 9, "paths": 10, "further_tops_looked_at": 12}}, "forms": [{"form": "A", "O": {"height_A": 0.0, "neighbours_A": {"Ru": [2.06, 2.06, 2.06, 2.07, 2.12, 2.13]}, "next_atom_beyond_those_A": 3.4, "Voronoi_volume_A3": 9.8, "Bader_charge_e": -1.04}, "over_the_lowest_form_eV": {"r²SCAN": 0.0}}, {"form": "B", "O": {"height_A": 0.0, "neighbours_A": {"Ru": [2.03, 2.03, 2.11, 2.11, 2.11, 2.11]}, "next_atom_beyond_those_A": 2.72, "Voronoi_volume_A3": 9.3, "Bader_charge_e": -1.03}, "over_the_lowest_form_eV": {"r²SCAN": 0.3}}, {"form": "C", "O": {"height_A": 0.61, "neighbours_A": {"Ru": [1.94, 1.94, 2.03, 2.1]}, "next_atom_beyond_those_A": 2.56, "Voronoi_volume_A3": 10.4, "Bader_charge_e": -0.99}, "over_the_lowest_form_eV": {"r²SCAN": 0.63}}, {"form": "D", "O": {"height_A": 0.0, "neighbours_A": {"Ru": [1.94, 2.01, 2.01, 2.02, 2.02]}, "next_atom_beyond_those_A": 2.85, "Voronoi_volume_A3": 9.3, "Bader_charge_e": -1.03}, "over_the_lowest_form_eV": {"r²SCAN": 0.74}}, {"form": "E", "O": {"height_A": 0.51, "neighbours_A": {"Ru": [1.92, 1.92, 1.93, 1.93]}, "next_atom_beyond_those_A": 2.79, "Voronoi_volume_A3": 10.0, "Bader_charge_e": -0.99}, "over_the_lowest_form_eV": {"r²SCAN": 1.19}}, {"form": "F", "O": {"height_A": 0.92, "neighbours_A": {"Ru": [1.87, 1.88, 1.91, 1.91]}, "next_atom_beyond_those_A": 2.75, "Voronoi_volume_A3": 9.5, "Bader_charge_e": -0.99}, "over_the_lowest_form_eV": {"r²SCAN": 1.43}}], "lowest_form_over_the_lowest_state_of_O_here_eV": {"r²SCAN": 0.0, "PBEsol": 0.0, "RPBE": 0.0}, "main_hops": [{"hop": 1, "between_forms": ["B", "A"], "atoms_that_move_A": [["O", 1.55]], "O_at_the_top": {"height_A": 0.0, "neighbours_A": {"Ru": [1.97, 1.97, 1.97, 1.97]}, "next_atom_beyond_those_A": 2.66, "Voronoi_volume_A3": 9.7, "Bader_charge_e": -1.02}, "top_over_its_two_ends_eV": {"r²SCAN": [0.74, 1.04]}, "top_over_the_lowest_form_eV": {"r²SCAN": 1.04}}, {"hop": 2, "between_forms": ["E", "C"], "atoms_that_move_A": [["O", 1.62]], "O_at_the_top": {"height_A": 0.64, "neighbours_A": {"Ru": [1.87, 1.94, 1.95]}, "next_atom_beyond_those_A": 2.31, "Voronoi_volume_A3": 10.2, "Bader_charge_e": -0.99}, "top_over_its_two_ends_eV": {"r²SCAN": [0.32, 0.88]}, "top_over_the_lowest_form_eV": {"r²SCAN": 1.51}}, {"hop": 3, "between_forms": ["E", "F"], "atoms_that_move_A": [["O", 1.38]], "O_at_the_top": {"height_A": 0.79, "neighbours_A": {"Ru": [1.87, 1.88, 1.88, 2.17, 2.3]}, "next_atom_beyond_those_A": 3.03, "Voronoi_volume_A3": 9.7, "Bader_charge_e": -1.0}, "top_over_its_two_ends_eV": {"r²SCAN": [0.8, 0.57]}, "top_over_the_lowest_form_eV": {"r²SCAN": 1.99}}, {"hop": 4, "between_forms": ["D", "F"], "atoms_that_move_A": [["O", 2.03]], "O_at_the_top": {"height_A": 0.0, "neighbours_A": {"Ru": [1.85, 1.85, 1.92]}, "next_atom_beyond_those_A": 2.36, "Voronoi_volume_A3": 10.2, "Bader_charge_e": -0.98}, "top_over_its_two_ends_eV": {"r²SCAN": [1.46, 0.78]}, "top_over_the_lowest_form_eV": {"r²SCAN": 2.2}}], "lowest_route_along_[1-210]": {"hops_in_a_repeat": 2, "repeat_A": {"[1-210]": 2.7, "[10-1-4]": 0.0}, "highest_hop": 1, "migration_barrier_eV": {"r²SCAN": 1.04, "PBEsol": 1.0, "RPBE": 0.89}}, "lowest_route_along_[10-1-4]": {"hops_in_a_repeat": 8, "repeat_A": {"[1-210]": 4.06, "[10-1-4]": 8.84}, "highest_hop": 4, "migration_barrier_eV": {"r²SCAN": 2.2, "PBEsol": 2.27, "RPBE": 1.94}}}], "result": {"in the perfect crystal": {"carried_in_r²SCAN_by": "O as an interstitial", "activation_energy_eV": {"r²SCAN": 1.13, "PBEsol": 1.04, "RPBE": 0.99}}, "along [1-210]": {"carried_in_r²SCAN_by": "O as an interstitial", "activation_energy_eV": {"r²SCAN": 1.04, "PBEsol": 1.0, "RPBE": 0.89}}, "along [10-1-4]": {"carried_in_r²SCAN_by": "O as an interstitial", "activation_energy_eV": {"r²SCAN": 2.2, "PBEsol": 2.27, "RPBE": 1.94}}, "segregation_energy_eV_negative_if_bound": {"r²SCAN": -1.19, "PBEsol": -1.3, "RPBE": -1.06}, "easiest_top_over_the_lowest_state_in_the_perfect_crystal_eV": {"r²SCAN": -0.15, "PBEsol": -0.3, "RPBE": -0.17}, "easiest_direction_less_the_perfect_crystal_eV": {"r²SCAN": -0.09, "PBEsol": -0.04, "RPBE": -0.09}, "agreement": "In r²SCAN and RPBE the activation energy is lower along the boundary. In PBEsol the difference is within 0.05 eV of zero. They span 0.05 eV, or 56% of the largest.", "with_the_segregation_energy_counted": {"about": "That difference plus the segregation energy is the change in the activation energy of the flux of O, while it's dilute and in equilibrium with the perfect crystal. A strongly bound one soon fills its sites, and then gains less.", "easiest_direction_less_the_perfect_crystal_eV": {"r²SCAN": -1.28, "PBEsol": -1.34, "RPBE": -1.15}, "agreement": "The methods agree on the sign. In r²SCAN, PBEsol and RPBE that flux has a lower activation energy along the boundary. They span 0.19 eV, or 14% of the largest."}, "log10_rates": {"about": "The common logarithm of (kT/h) exp(−E/kT), per second, with that activation energy as E. The prefactor is assumed, and entropies and correlation are left out, so it may be off by a few powers of ten.", "at_100_C": {"easiest direction": {"r²SCAN": -1.2, "PBEsol": -0.6, "RPBE": 0.9, "spread": 2.1}, "perfect crystal": {"r²SCAN": -2.4, "PBEsol": -1.2, "RPBE": -0.5, "spread": 1.9}}, "at_400_C": {"easiest direction": {"r²SCAN": 5.4, "PBEsol": 5.7, "RPBE": 6.5, "spread": 1.1}, "perfect crystal": {"r²SCAN": 4.7, "PBEsol": 5.4, "RPBE": 5.7, "spread": 1.0}}}}, "structures": {"of": "O as an interstitial, at the boundary, relaxed in r²SCAN", "cell_A": [[8.1123, 0.0, 0.0], [-4.0562, 8.8405, 0.0], [0.0, 0.0, 25.0707]], "boundary_at_z_A": 12.54, "symbols": "Ru Ru Ru Ru Ru Ru Ru Ru Ru Ru Ru Ru Ru Ru Ru Ru Ru Ru Ru Ru Ru Ru Ru Ru Ru Ru Ru Ru Ru Ru Ru Ru Ru Ru Ru Ru Ru Ru Ru Ru Ru Ru Ru Ru Ru Ru Ru Ru Ru Ru Ru Ru Ru Ru Ru Ru Ru Ru Ru Ru Ru Ru Ru Ru Ru Ru Ru Ru Ru Ru Ru Ru Ru Ru Ru Ru Ru Ru Ru Ru Ru Ru Ru Ru Ru Ru Ru Ru Ru Ru Ru Ru Ru Ru Ru Ru Ru Ru Ru Ru Ru Ru Ru Ru Ru Ru Ru Ru Ru Ru Ru Ru Ru Ru Ru Ru Ru Ru Ru Ru Ru Ru Ru Ru Ru Ru Ru Ru Ru Ru Ru Ru O", "lowest_form_A": [[1.35, 8.22, 0.0], [1.35, 1.65, 0.0], [1.35, 4.11, 1.18], [0.0, 6.35, 1.33], [0.0, 6.35, 23.74], [1.35, 4.11, 23.9], [4.06, 8.22, 0.0], [4.06, 1.65, 0.0], [4.06, 4.11, 1.18], [2.7, 6.35, 1.33], [2.7, 6.35, 23.74], [4.06, 4.11, 23.9], [6.76, 8.22, 0.0], [6.76, 1.65, 0.0], [6.76, 4.11, 1.18], [5.41, 6.35, 1.33], [5.41, 6.35, 23.74], [6.76, 4.11, 23.9], [1.35, 0.0, 2.2], [0.0, 2.25, 2.36], [-0.0, 4.71, 3.38], [1.35, 6.99, 3.51], [-0.0, 0.61, 4.47], [1.35, 2.86, 4.65], [1.35, 5.35, 5.6], [0.0, 7.61, 5.79], [1.35, 1.23, 6.72], [-0.0, 3.48, 6.9], [-0.0, 5.98, 7.85], [1.35, 8.22, 8.03], [-0.0, 1.85, 9.0], [1.35, 4.14, 9.12], [1.35, 6.61, 10.14], [-0.0, 8.83, 10.32], [1.35, 2.42, 11.13], [-0.1, 4.76, 11.27], [-0.02, 0.6, 12.54], [-0.01, 7.16, 12.54], [-0.1, 4.76, 13.8], [1.35, 2.42, 13.94], [-0.0, 8.83, 14.75], [1.35, 6.61, 14.94], [1.35, 4.14, 15.96], [-0.0, 1.85, 16.07], [1.35, 8.22, 17.04], [-0.0, 5.98, 17.22], [-0.0, 3.48, 18.17], [1.35, 1.23, 18.35], [0.0, 7.61, 19.28], [1.35, 5.35, 19.47], [1.35, 2.86, 20.42], [-0.0, 0.61, 20.6], [1.35, 6.99, 21.56], [-0.0, 4.71, 21.69], [0.0, 2.25, 22.71], [1.35, 0.0, 22.87], [4.05, 0.0, 2.2], [2.7, 2.25, 2.36], [2.7, 4.71, 3.38], [4.06, 6.99, 3.51], [2.7, 0.61, 4.47], [4.06, 2.86, 4.65], [4.05, 5.35, 5.6], [2.7, 7.61, 5.79], [4.06, 1.23, 6.71], [2.71, 3.48, 6.9], [2.7, 5.98, 7.85], [4.05, 8.23, 8.04], [2.7, 1.85, 9.0], [4.06, 4.13, 9.14], [4.06, 6.61, 10.13], [2.7, 8.83, 10.32], [4.07, 2.47, 11.2], [2.8, 4.76, 11.27], [2.72, 0.6, 12.54], [2.71, 7.16, 12.53], [2.8, 4.76, 13.8], [4.07, 2.47, 13.87], [2.7, 8.83, 14.75], [4.06, 6.61, 14.94], [4.06, 4.13, 15.94], [2.7, 1.85, 16.07], [4.05, 8.23, 17.04], [2.7, 5.98, 17.22], [2.71, 3.48, 18.17], [4.06, 1.23, 18.36], [2.7, 7.61, 19.28], [4.05, 5.35, 19.47], [4.06, 2.86, 20.42], [2.7, 0.61, 20.6], [4.06, 7.0, 21.56], [2.7, 4.71, 21.69], [2.7, 2.25, 22.71], [4.05, 0.0, 22.87], [6.76, 0.0, 2.2], [5.41, 2.24, 2.36], [5.41, 4.71, 3.38], [6.76, 6.99, 3.51], [5.41, 0.61, 4.47], [6.76, 2.86, 4.65], [6.76, 5.35, 5.6], [5.41, 7.61, 5.79], [6.75, 1.23, 6.71], [5.41, 3.48, 6.88], [5.4, 5.98, 7.85], [6.76, 8.23, 8.04], [5.4, 1.84, 8.99], [6.75, 4.13, 9.13], [6.75, 6.61, 10.13], [5.41, 8.84, 10.31], [6.74, 2.47, 11.2], [5.41, 4.73, 11.33], [5.41, 0.59, 12.54], [5.4, 7.18, 12.54], [5.41, 4.73, 13.74], [6.74, 2.47, 13.87], [5.41, 8.84, 14.76], [6.75, 6.61, 14.94], [6.76, 4.12, 15.94], [5.41, 1.84, 16.08], [6.76, 8.23, 17.04], [5.41, 5.98, 17.22], [5.41, 3.48, 18.19], [6.75, 1.23, 18.36], [5.41, 7.61, 19.28], [6.76, 5.35, 19.47], [6.76, 2.86, 20.42], [5.41, 0.61, 20.6], [6.76, 6.99, 21.56], [5.41, 4.71, 21.69], [5.41, 2.24, 22.71], [6.76, 0.0, 22.87], [1.35, 4.02, 12.53]], "top_of_the_easiest_route_A": [[1.35, 8.22, 0.0], [1.35, 1.65, 0.0], [1.35, 4.11, 1.18], [0.0, 6.35, 1.33], [0.0, 6.35, 23.74], [1.35, 4.11, 23.9], [4.06, 8.22, 0.0], [4.06, 1.65, 0.0], [4.06, 4.11, 1.18], [2.7, 6.35, 1.33], [2.7, 6.35, 23.74], [4.06, 4.11, 23.9], [6.76, 8.22, 0.0], [6.76, 1.65, 0.0], [6.76, 4.11, 1.18], [5.41, 6.35, 1.33], [5.41, 6.35, 23.74], [6.76, 4.11, 23.9], [1.35, 0.0, 2.2], [0.0, 2.25, 2.36], [-0.0, 4.71, 3.38], [1.35, 6.99, 3.51], [-0.0, 0.61, 4.47], [1.35, 2.86, 4.65], [1.35, 5.35, 5.6], [0.0, 7.61, 5.78], [1.35, 1.23, 6.71], [-0.0, 3.48, 6.89], [-0.0, 5.98, 7.84], [1.35, 8.23, 8.02], [-0.0, 1.84, 8.98], [1.36, 4.13, 9.1], [1.36, 6.61, 10.12], [-0.0, 8.83, 10.32], [1.37, 2.39, 11.09], [-0.03, 4.82, 11.22], [-0.02, 0.59, 12.54], [-0.0, 7.17, 12.54], [-0.03, 4.82, 13.85], [1.37, 2.39, 13.98], [-0.0, 8.83, 14.75], [1.36, 6.61, 14.96], [1.36, 4.13, 15.97], [-0.0, 1.84, 16.09], [1.35, 8.23, 17.05], [-0.0, 5.98, 17.23], [-0.0, 3.49, 18.18], [1.35, 1.23, 18.36], [0.0, 7.61, 19.29], [1.35, 5.35, 19.47], [1.35, 2.86, 20.42], [-0.0, 0.61, 20.6], [1.35, 6.99, 21.56], [-0.0, 4.71, 21.69], [0.0, 2.25, 22.71], [1.35, 0.0, 22.87], [4.05, 0.0, 2.2], [2.7, 2.24, 2.36], [2.7, 4.71, 3.38], [4.06, 6.99, 3.51], [2.7, 0.61, 4.46], [4.06, 2.86, 4.64], [4.05, 5.35, 5.6], [2.7, 7.61, 5.79], [4.06, 1.23, 6.7], [2.71, 3.49, 6.89], [2.7, 5.98, 7.85], [4.05, 8.23, 8.04], [2.71, 1.85, 8.97], [4.05, 4.12, 9.13], [4.04, 6.59, 10.16], [2.7, 8.83, 10.31], [4.05, 2.48, 11.19], [2.72, 4.75, 11.33], [2.72, 0.59, 12.54], [2.7, 7.18, 12.53], [2.72, 4.75, 13.75], [4.05, 2.48, 13.88], [2.7, 8.83, 14.76], [4.05, 6.59, 14.91], [4.06, 4.12, 15.94], [2.72, 1.85, 16.1], [4.05, 8.23, 17.04], [2.7, 5.98, 17.22], [2.71, 3.49, 18.18], [4.06, 1.23, 18.37], [2.7, 7.61, 19.28], [4.05, 5.35, 19.47], [4.06, 2.86, 20.43], [2.7, 0.61, 20.6], [4.06, 7.0, 21.56], [2.7, 4.71, 21.69], [2.7, 2.25, 22.71], [4.05, 0.0, 22.87], [6.76, 0.0, 2.2], [5.41, 2.24, 2.36], [5.41, 4.71, 3.38], [6.76, 6.99, 3.51], [5.41, 0.61, 4.46], [6.76, 2.86, 4.64], [6.76, 5.35, 5.6], [5.41, 7.61, 5.79], [6.76, 1.23, 6.71], [5.4, 3.49, 6.89], [5.4, 5.98, 7.85], [6.76, 8.22, 8.02], [5.4, 1.84, 8.99], [6.75, 4.13, 9.13], [6.73, 6.62, 10.11], [5.4, 8.82, 10.3], [6.73, 2.47, 11.17], [5.4, 4.73, 11.35], [5.4, 0.6, 12.54], [5.4, 7.18, 12.53], [5.4, 4.73, 13.72], [6.73, 2.47, 13.9], [5.4, 8.82, 14.77], [6.73, 6.62, 14.96], [6.75, 4.13, 15.94], [5.41, 1.84, 16.08], [6.76, 8.22, 17.05], [5.4, 5.98, 17.22], [5.41, 3.49, 18.18], [6.76, 1.23, 18.36], [5.41, 7.61, 19.28], [6.76, 5.35, 19.47], [6.76, 2.86, 20.43], [5.41, 0.61, 20.6], [6.76, 6.99, 21.56], [5.41, 4.71, 21.69], [5.41, 2.24, 22.71], [6.76, 0.0, 22.87], [0.65, 3.52, 12.54]]}, "run_times": ["search for forms and paths on the learned potential PET-MAD, 17 runs (96 to 133 atoms): 2 to 1,730 s each on 8 vCPUs (AMD EPYC, Intel Xeon).", "search for forms and paths on the learned potential PET-MAD (133 atoms): 3,241 s on 16 vCPUs (AMD EPYC).", "r²SCAN relaxations of forms, paths and saddles in the DFT code, 25 runs (96 to 133 atoms): 68 to 1,399 s each on 8 vCPUs (AMD EPYC, Intel Xeon).", "r²SCAN single point, with a search for lower electronic states, in the DFT code, 13 runs (97 to 133 atoms): 39 to 66 s each on one H100.", "PBEsol stresses of the perfect crystal, for its lattice, in the DFT code (2 atoms): 13 s on 16 vCPUs (AMD EPYC).", "PBEsol single point, with a search for lower electronic states, in the DFT code, 5 runs (132 to 133 atoms): 25 to 31 s each on one H100.", "RPBE stresses of the perfect crystal, for its lattice, in the DFT code (2 atoms): 13 s on 16 vCPUs (AMD EPYC).", "RPBE single point, with a search for lower electronic states, in the DFT code, 5 runs (132 to 133 atoms): 27 to 35 s each on one H100.", "r²SCAN relaxations of forms, paths and saddles in the DFT code, in which at least one calculation stopped for want of memory, 10 runs: 399 to 3,968 s each on 8 vCPUs (AMD EPYC, Intel Xeon).", "r²SCAN relaxations of forms, paths and saddles in the DFT code, 10 runs (133 atoms): 319 to 3,364 s each on 16 vCPUs (AMD EPYC, Intel Xeon).", "r²SCAN single point, with a search for lower electronic states, in the DFT code, 2 runs (96 atoms): 357 s each on 16 vCPUs (AMD EPYC).", "PBEsol single point, with a search for lower electronic states, in the DFT code, 4 runs (96 to 97 atoms): 311 to 386 s each on 8 vCPUs (AMD EPYC).", "RPBE single point, with a search for lower electronic states, in the DFT code, 4 runs (96 to 97 atoms): 366 to 413 s each on 8 vCPUs (AMD EPYC).", "r²SCAN single point, with a search for lower electronic states, in the DFT code, 2 runs (97 atoms): 35 to 36 s each on one H200."]}